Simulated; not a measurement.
{"series": "Cu clusters on TiN(111), with a full layer of F in the places of the next N", "what_changes": "the number of atoms", "about": "These values are gathered from the members' own records, and the series may have further members that aren't given here. A pair of members is compared in the methods that have both. The methods disagree on it if two put it in opposite orders, each by more than any stated margin, and it's otherwise too close to tell if one is within that margin. Signs are counted likewise. A percentage is null where the mean size is within the margin. Agreement between methods doesn't show that they're right.", "quantities": [{"quantity": "heaped less flat, for the whole cluster (positive if flat is lower), in eV", "methods_and_checks": ["Slab DFT in our DFT code, on the lowest flat and heaped clusters that a search with learned potentials and DFT found. Each semilocal method relaxed those, and any hybrid's or VASP's values are single points. A positive binding is a gain. One that breaks or much stretches a bond of the slab counts as reacted, and is used only where no other was found, or where most clusters react. A cluster is heaped if an atom sits on top of others, or stands over 1.2 Å above one and clearly further from the slab, so an upright one counts. Any other is called flat, and can be tilted, puckered or even three-dimensional. Either may be a saddle. This method missed our own marks against measurements. In r²SCAN+rVV10, dimers' binding on metals had a median error of 47% (0.09 eV; always guessing the measured median gives 34%), too strong in 6 of 14, with the right sign in 10 of 11 changes over 0.1 eV. Lone atoms' binding, nearly all on metals, had a median error of 26% (0.53 eV; always guessing the measured median gives 15%), too strong in 21 of 26, with the right sign in 48 of 62 changes over 0.1 eV. Whether the flat cluster of six is the lower gave the observed wetting in 50 of 59 pairs, and wrongly said 'wets' in 9 and 'does not wet' in 0, while guessing that metals alone are wetted gets 50. No nitride, silica or passivated face was among these. The search can miss a form's lowest cluster, and the slab, its mesh or a sheet's cell can be too small. A search of twice the effort from another seed, on 25 random pairs whose surface mostly stays intact, ended over 0.1 eV lower for 8 of 129 structures and as much higher for 1 (by at most 1.2 eV, or 11% of that one's binding against free atoms). It found 6 forms that the first hadn't, and missed 3. With a denser mesh (and a metal one layer thicker) or a wider sheet, the binding per atom of 12 clusters of four against free atoms moved by at most 0.09 eV (2%). Heaped less flat moved by at most 0.11 eV (10% of its mean size), but for one case whose new search missed the lowest heap, by 2.0 eV."], "members": [{"member": "2 atoms", "note": "Its own record lists doubts.", "r²SCAN+rVV10": -0.22, "RPBE": -0.02, "PBEsol": -0.24}, {"member": "3 atoms", "note": "Its own record lists doubts.", "r²SCAN+rVV10": -0.4}, {"member": "5 atoms", "note": "Its flat form's atoms differ in height by 1.0 Å, so that form isn't a level layer. Its own record lists doubts.", "r²SCAN+rVV10": -0.23, "RPBE": 0.29}, {"member": "6 atoms", "note": "Its own record lists doubts.", "r²SCAN+rVV10": -0.13, "RPBE": 0.33, "PBEsol": -0.19}], "agreement": {"margin": 0.05, "all methods": {"on_each_member's_sign": {"agree": 0, "disagree": 2, "too_close_to_tell": 1}, "on_each_pair's_order": {"agree": 0, "disagree": 0, "too_close_to_tell": 3}}, "RPBE against r²SCAN+rVV10": {"on_each_member's_sign": {"agree": 0, "disagree": 2, "too_close_to_tell": 1}, "on_each_pair's_order": {"agree": 1, "disagree": 0, "too_close_to_tell": 2}, "mean_difference": 0.393, "mean_absolute_difference_as_percent_of_the_mean_size": 203.4, "mean_absolute_difference_in_changes_between_members_as_percent_of_their_mean_size": 320.0}, "PBEsol against r²SCAN+rVV10": {"on_each_member's_sign": {"agree": 2, "disagree": 0}, "on_each_pair's_order": {"agree": 0, "disagree": 0, "too_close_to_tell": 1}, "mean_difference": -0.04, "mean_absolute_difference_as_percent_of_the_mean_size": 22.9, "mean_absolute_difference_in_changes_between_members_as_percent_of_their_mean_size": 44.4}}}, {"quantity": "binding of the last atom, against a lone adatom, in eV", "methods_and_checks": ["Slab DFT in our DFT code, on the lowest flat and heaped clusters that a search with learned potentials and DFT found. Each semilocal method relaxed those, and any hybrid's or VASP's values are single points. A positive binding is a gain. One that breaks or much stretches a bond of the slab counts as reacted, and is used only where no other was found, or where most clusters react. A cluster is heaped if an atom sits on top of others, or stands over 1.2 Å above one and clearly further from the slab, so an upright one counts. Any other is called flat, and can be tilted, puckered or even three-dimensional. Either may be a saddle. This method missed our own marks against measurements. In r²SCAN+rVV10, dimers' binding on metals had a median error of 47% (0.09 eV; always guessing the measured median gives 34%), too strong in 6 of 14, with the right sign in 10 of 11 changes over 0.1 eV. Lone atoms' binding, nearly all on metals, had a median error of 26% (0.53 eV; always guessing the measured median gives 15%), too strong in 21 of 26, with the right sign in 48 of 62 changes over 0.1 eV. Whether the flat cluster of six is the lower gave the observed wetting in 50 of 59 pairs, and wrongly said 'wets' in 9 and 'does not wet' in 0, while guessing that metals alone are wetted gets 50. No nitride, silica or passivated face was among these. The search can miss a form's lowest cluster, and the slab, its mesh or a sheet's cell can be too small. A search of twice the effort from another seed, on 25 random pairs whose surface mostly stays intact, ended over 0.1 eV lower for 8 of 129 structures and as much higher for 1 (by at most 1.2 eV, or 11% of that one's binding against free atoms). It found 6 forms that the first hadn't, and missed 3. With a denser mesh (and a metal one layer thicker) or a wider sheet, the binding per atom of 12 clusters of four against free atoms moved by at most 0.09 eV (2%). Heaped less flat moved by at most 0.11 eV (10% of its mean size), but for one case whose new search missed the lowest heap, by 2.0 eV."], "members": [{"member": "2 atoms", "note": "Its own record lists doubts.", "r²SCAN+rVV10": 2.37, "RPBE": 2.07, "PBEsol": 2.43}, {"member": "3 atoms", "note": "Its own record lists doubts.", "r²SCAN+rVV10": 2.03, "RPBE": 1.53, "PBEsol": 1.95}, {"member": "4 atoms", "note": "Its own record lists doubts.", "r²SCAN+rVV10": 2.29, "RPBE": 2.05, "PBEsol": 2.44}, {"member": "5 atoms", "note": "Its flat form's atoms differ in height by 1.0 Å, so that form isn't a level layer. Its own record lists doubts.", "r²SCAN+rVV10": 2.5, "RPBE": 1.96, "PBEsol": 2.43}, {"member": "6 atoms", "note": "Its own record lists doubts.", "r²SCAN+rVV10": 2.84, "RPBE": 2.57, "PBEsol": 2.93}], "agreement": {"margin": 0.05, "all methods": {"on_each_member's_sign": {"agree": 5, "disagree": 0}, "on_each_pair's_order": {"agree": 7, "disagree": 2, "too_close_to_tell": 1}}, "RPBE against r²SCAN+rVV10": {"on_each_member's_sign": {"agree": 5, "disagree": 0}, "on_each_pair's_order": {"agree": 7, "disagree": 2, "too_close_to_tell": 1}, "mean_difference": -0.37, "mean_absolute_difference_as_percent_of_the_mean_size": 15.4, "mean_absolute_difference_in_changes_between_members_as_percent_of_their_mean_size": 45.4}, "PBEsol against r²SCAN+rVV10": {"on_each_member's_sign": {"agree": 5, "disagree": 0}, "on_each_pair's_order": {"agree": 7, "disagree": 0, "too_close_to_tell": 3}, "mean_difference": 0.03, "mean_absolute_difference_as_percent_of_the_mean_size": 3.7, "mean_absolute_difference_in_changes_between_members_as_percent_of_their_mean_size": 33.9}}}, {"quantity": "energy per atom over the bulk metal, in eV", "methods_and_checks": ["Slab DFT in our DFT code, on the lowest flat and heaped clusters that a search with learned potentials and DFT found. Each semilocal method relaxed those, and any hybrid's or VASP's values are single points. A positive binding is a gain. One that breaks or much stretches a bond of the slab counts as reacted, and is used only where no other was found, or where most clusters react. A cluster is heaped if an atom sits on top of others, or stands over 1.2 Å above one and clearly further from the slab, so an upright one counts. Any other is called flat, and can be tilted, puckered or even three-dimensional. Either may be a saddle. This method missed our own marks against measurements. In r²SCAN+rVV10, dimers' binding on metals had a median error of 47% (0.09 eV; always guessing the measured median gives 34%), too strong in 6 of 14, with the right sign in 10 of 11 changes over 0.1 eV. Lone atoms' binding, nearly all on metals, had a median error of 26% (0.53 eV; always guessing the measured median gives 15%), too strong in 21 of 26, with the right sign in 48 of 62 changes over 0.1 eV. Whether the flat cluster of six is the lower gave the observed wetting in 50 of 59 pairs, and wrongly said 'wets' in 9 and 'does not wet' in 0, while guessing that metals alone are wetted gets 50. No nitride, silica or passivated face was among these. The search can miss a form's lowest cluster, and the slab, its mesh or a sheet's cell can be too small. A search of twice the effort from another seed, on 25 random pairs whose surface mostly stays intact, ended over 0.1 eV lower for 8 of 129 structures and as much higher for 1 (by at most 1.2 eV, or 11% of that one's binding against free atoms). It found 6 forms that the first hadn't, and missed 3. With a denser mesh (and a metal one layer thicker) or a wider sheet, the binding per atom of 12 clusters of four against free atoms moved by at most 0.09 eV (2%). Heaped less flat moved by at most 0.11 eV (10% of its mean size), but for one case whose new search missed the lowest heap, by 2.0 eV."], "members": [{"member": "2 atoms", "note": "Its own record lists doubts.", "r²SCAN+rVV10": 2.74, "RPBE": 2.0, "PBEsol": 2.7}, {"member": "3 atoms", "note": "Its own record lists doubts.", "r²SCAN+rVV10": 2.46, "RPBE": 1.83, "PBEsol": 2.46}, {"member": "4 atoms", "note": "Its own record lists doubts.", "r²SCAN+rVV10": 2.25, "RPBE": 1.62, "PBEsol": 2.21}, {"member": "5 atoms", "note": "Its flat form's atoms differ in height by 1.0 Å, so that form isn't a level layer. Its own record lists doubts.", "r²SCAN+rVV10": 2.08, "RPBE": 1.51, "PBEsol": 2.07}, {"member": "6 atoms", "note": "Its own record lists doubts.", "r²SCAN+rVV10": 1.92, "RPBE": 1.34, "PBEsol": 1.89}], "agreement": {"margin": 0.04, "all methods": {"on_each_member's_sign": {"agree": 5, "disagree": 0}, "on_each_pair's_order": {"agree": 10, "disagree": 0}}, "RPBE against r²SCAN+rVV10": {"on_each_member's_sign": {"agree": 5, "disagree": 0}, "on_each_pair's_order": {"agree": 10, "disagree": 0}, "mean_difference": -0.63, "mean_absolute_difference_as_percent_of_the_mean_size": 27.5, "mean_absolute_difference_in_changes_between_members_as_percent_of_their_mean_size": 19.3}, "PBEsol against r²SCAN+rVV10": {"on_each_member's_sign": {"agree": 5, "disagree": 0}, "on_each_pair's_order": {"agree": 10, "disagree": 0}, "mean_difference": -0.024, "mean_absolute_difference_as_percent_of_the_mean_size": 1.0, "mean_absolute_difference_in_changes_between_members_as_percent_of_their_mean_size": 5.4}}}]}